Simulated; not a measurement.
{"series": "Single impacts of H at 25 eV on Si(100), along the normal, aimed at a point 0.1 Å from the highest atom of the first element in the host's formula", "what_changes": "the surface's ending or coverage, and with it the atoms at the aim", "about": "These values are gathered from the members' own records, and the series may have further members that aren't given here. A pair of members is compared in the methods that have both. The methods disagree on it if two put it in opposite orders, each by more than any stated margin, and it's otherwise too close to tell if one is within that margin. Signs are counted likewise. A percentage is null where the mean size is within the margin. Agreement between methods doesn't show that they're right.", "quantities": [{"quantity": "the share of its energy that the projectile takes away, in %", "methods_and_checks": ["Each value is from one trajectory of a neutral atom into a slab at rest, by Born–Oppenheimer dynamics in VASP in the functional that is named. It hasn't been checked against measurements. The periodic cells are small, which can change what leaves and the damage. Such cells were tested against much larger ones with Ar, on a learned potential. Where either cell lost an atom off its top, both lost as many in about 70%. The counts of broken bonds differed by 28% of their mean. Bonds are judged by distance."], "members": [{"member": "Si(100)-(2×1), with one Br on each dimer atom", "note": "In r²SCAN: The H is reflected, and keeps 22.52 eV (90.1% of its energy). Nothing else leaves within 101 fs. No bond is left broken or new. Its own record lists a doubt.", "r²SCAN": 90.1}, {"member": "Si(100)-(2×1), with one Cl on each dimer atom", "note": "In r²SCAN: The H goes right through the slab, and keeps 22.52 eV (90.1% of its energy). Nothing else leaves within 111 fs. No bond is left broken or new. Its own record lists a doubt."}, {"member": "Si(100)-(2×1), with one F on each dimer atom", "note": "In r²SCAN: The H goes right through the slab, and keeps 15.63 eV (62.5% of its energy). Nothing else leaves within 65 fs. The impact reaches the slab's back, so the slab wasn't relaxed. Its own record lists a doubt."}, {"member": "Si(100)-(2×1), with one H on each dimer atom", "note": "In r²SCAN: The H is reflected, and keeps 20.93 eV (83.7% of its energy). Nothing else leaves within 232 fs. No bond is left broken or new. Its own record lists a doubt.", "r²SCAN": 83.7}, {"member": "bare Si(100), with buckled dimers (p(2×2))", "note": "In r²SCAN: The H is reflected, and keeps 21.42 eV (85.7% of its energy). Nothing else leaves within 113 fs. Its own record lists a doubt.", "r²SCAN": 85.7, "PBEsol": 85.9, "RPBE": 85.8}, {"member": "bare Si(100), with buckled dimers (p(2×2)), after adding 10.2 Cl per nm²", "note": "In r²SCAN: The H is reflected, and keeps 22.01 eV (88.1% of its energy). Nothing else leaves within 77 fs. No bond is left broken or new. Its own record lists a doubt.", "r²SCAN": 88.1}, {"member": "bare Si(100), with buckled dimers (p(2×2)), after adding 13.5 F per nm²", "note": "In r²SCAN: The H is reflected, and keeps 21.88 eV (87.5% of its energy). Nothing else leaves within 75 fs. No bond is left broken or new. Its own record lists a doubt.", "r²SCAN": 87.5}]}, {"quantity": "the projectile's greatest depth beneath the top layer of Si atoms, in Å", "methods_and_checks": ["Each value is from one trajectory of a neutral atom into a slab at rest, by Born–Oppenheimer dynamics in VASP in the functional that is named. It hasn't been checked against measurements. That layer's height is the one above which the slab at rest has about one such atom per 30 Å²."], "members": [{"member": "Si(100)-(2×1), with one Br on each dimer atom", "note": "Its highest Si, which is bonded to 3 Si and 1 Br, lies 0.0 Å above that layer, and its highest atom of any kind 2.1 Å. Its own record lists a doubt.", "r²SCAN": -0.5}, {"member": "Si(100)-(2×1), with one Cl on each dimer atom", "note": "It goes right through the slab. Its highest Si, which is bonded to 3 Si and 1 Cl, lies 0.0 Å above that layer, and its highest atom of any kind 1.9 Å. Its own record lists a doubt."}, {"member": "Si(100)-(2×1), with one F on each dimer atom", "note": "It goes right through the slab. Its highest Si, which is bonded to 3 Si and 1 F, lies 0.0 Å above that layer, and its highest atom of any kind 1.5 Å. Its own record lists a doubt."}, {"member": "Si(100)-(2×1), with one H on each dimer atom", "note": "Its highest Si, which is bonded to 3 Si and 1 H, lies 0.0 Å above that layer, and its highest atom of any kind 1.4 Å. Its own record lists a doubt.", "r²SCAN": -0.65}, {"member": "bare Si(100), with buckled dimers (p(2×2))", "note": "Its highest Si, which is bonded to 3 Si, lies 0.0 Å above that layer, and its highest atom of any kind 0.0 Å. Its own record lists a doubt.", "r²SCAN": -0.63, "PBEsol": -0.65, "RPBE": -0.65}, {"member": "bare Si(100), with buckled dimers (p(2×2)), after adding 10.2 Cl per nm²", "note": "Its highest Si, which is bonded to 1 Si and 3 Cl, lies 2.8 Å above that layer, and its highest atom of any kind 3.8 Å. Its own record lists a doubt.", "r²SCAN": -3.49}, {"member": "bare Si(100), with buckled dimers (p(2×2)), after adding 13.5 F per nm²", "note": "Its highest Si, which is bonded to 2 Si and 2 F, lies 0.2 Å above that layer, and its highest atom of any kind 1.2 Å. Its own record lists a doubt.", "r²SCAN": -0.92}]}, {"quantity": "the greatest kinetic energy of any of the slab's atoms, in eV", "methods_and_checks": ["Each value is from one trajectory of a neutral atom into a slab at rest, by Born–Oppenheimer dynamics in VASP in the functional that is named. It hasn't been checked against measurements."], "members": [{"member": "Si(100)-(2×1), with one Br on each dimer atom", "note": "Its own record lists a doubt.", "r²SCAN": 1.77}, {"member": "Si(100)-(2×1), with one Cl on each dimer atom", "note": "Its own record lists a doubt.", "r²SCAN": 1.48}, {"member": "Si(100)-(2×1), with one F on each dimer atom", "note": "Its own record lists a doubt.", "r²SCAN": 2.27}, {"member": "Si(100)-(2×1), with one H on each dimer atom", "note": "Its own record lists a doubt.", "r²SCAN": 2.68}, {"member": "bare Si(100), with buckled dimers (p(2×2))", "note": "Its own record lists a doubt.", "r²SCAN": 3.64, "PBEsol": 3.64, "RPBE": 3.65}, {"member": "bare Si(100), with buckled dimers (p(2×2)), after adding 10.2 Cl per nm²", "note": "Its own record lists a doubt.", "r²SCAN": 2.86}, {"member": "bare Si(100), with buckled dimers (p(2×2)), after adding 13.5 F per nm²", "note": "Its own record lists a doubt.", "r²SCAN": 2.8}]}, {"quantity": "the potential energy at the step with the greatest force on the projectile, in eV", "methods_and_checks": ["Single points in VASP on structures from one r²SCAN trajectory for each member, counted from the slab at rest and the projectile far away. All the methods share those structures, and what an impact leaves is partly chance, so their agreement doesn't make a jump between members a trend. No such energy has been checked against a measurement."], "members": [{"member": "Si(100)-(2×1), with one Br on each dimer atom", "note": "Its own record lists a doubt.", "r²SCAN": 16.85, "r²SCAN+rVV10": 16.83, "PBEsol": 16.65, "RPBE": 17.0}, {"member": "Si(100)-(2×1), with one Cl on each dimer atom", "note": "Its own record lists a doubt.", "r²SCAN": 14.46, "r²SCAN+rVV10": 14.43, "PBEsol": 14.25, "RPBE": 14.63}, {"member": "Si(100)-(2×1), with one F on each dimer atom", "note": "Its own record lists a doubt.", "r²SCAN": 18.78, "r²SCAN+rVV10": 18.74, "PBEsol": 18.42, "RPBE": 18.84}, {"member": "Si(100)-(2×1), with one H on each dimer atom", "note": "Its own record lists a doubt.", "r²SCAN": 20.74, "r²SCAN+rVV10": 20.71, "PBEsol": 20.45, "RPBE": 20.83}, {"member": "bare Si(100), with buckled dimers (p(2×2))", "note": "Its own record lists a doubt.", "r²SCAN": 23.76, "r²SCAN+rVV10": 23.75, "PBEsol": 23.79, "RPBE": 24.07}, {"member": "bare Si(100), with buckled dimers (p(2×2)), after adding 10.2 Cl per nm²", "note": "Its own record lists a doubt.", "r²SCAN": 23.39, "r²SCAN+rVV10": 23.38, "PBEsol": 23.22, "RPBE": 23.59}, {"member": "bare Si(100), with buckled dimers (p(2×2)), after adding 13.5 F per nm²", "note": "Its own record lists a doubt.", "r²SCAN": 24.22, "r²SCAN+rVV10": 24.2, "PBEsol": 23.97, "RPBE": 24.37}], "agreement": {"margin": 0.2, "all methods": {"on_each_member's_sign": {"agree": 7, "disagree": 0}, "on_each_pair's_order": {"agree": 20, "disagree": 0, "too_close_to_tell": 1}}, "r²SCAN+rVV10 against r²SCAN": {"on_each_member's_sign": {"agree": 7, "disagree": 0}, "on_each_pair's_order": {"agree": 21, "disagree": 0}, "mean_difference": -0.0229, "mean_absolute_difference_as_percent_of_the_mean_size": 0.1, "mean_absolute_difference_in_changes_between_members_as_percent_of_their_mean_size": 0.3}, "PBEsol against r²SCAN": {"on_each_member's_sign": {"agree": 7, "disagree": 0}, "on_each_pair's_order": {"agree": 20, "disagree": 0, "too_close_to_tell": 1}, "mean_difference": -0.207, "mean_absolute_difference_as_percent_of_the_mean_size": 1.1, "mean_absolute_difference_in_changes_between_members_as_percent_of_their_mean_size": 3.1}, "RPBE against r²SCAN": {"on_each_member's_sign": {"agree": 7, "disagree": 0}, "on_each_pair's_order": {"agree": 21, "disagree": 0}, "mean_difference": 0.161, "mean_absolute_difference_as_percent_of_the_mean_size": 0.8, "mean_absolute_difference_in_changes_between_members_as_percent_of_their_mean_size": 2.1}}}]}